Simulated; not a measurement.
{"material": "I4/mcm CoSn₂(110) on Pnma MoO₃(100)", "family": "metals on semiconductors and insulators", "design": {"substrate": "MoO3", "film": "CoSn2", "fit": 1}, "method": "One abrupt interface between two stoichiometric slabs in vacuum, at 0 K, with the film strained to the substrate. Indices are on the axes of each space group's standard setting. Each crystal was relaxed beforehand in r²SCAN+rVV10 in VASP. The learned potential PET-MAD ranked its faces and endings, and with D3 chose the arrangement, and but for magnetic metals and some other magnets set the film's thinning and inner displacements and each slab's far face, which DFT holds as they are. r²SCAN+rVV10 in our DFT code (PAW, 480 eV, dipole correction) relaxed up to 6 Å on each side of the interface, and the same atoms of each slab alone, for up to three pairs of endings. The values are those of the pair with the highest work of separation less the cost of its two cuts, which is the potential's less what the bare slabs gain in DFT. Band edges are those of the unstrained bulk crystals in HSE06, plus any spin–orbit shift from r²SCAN in VASP, lined up by the atoms' potentials in each slab's middle, and followed to the interface along any field there.", "check_against_measurements": {"summary": "The barriers were compared with published measurements on 249 pairs, whatever face was measured and with a pair's two barriers related by its measured gap, and were 0.45 eV off for electrons and 0.53 for holes (root mean square), with the largest misses on wide gaps. Their differences between two substrates under one metal beat predicting none, though for electrons only narrowly without the gaps of over 5 eV, but those between two metals on one substrate didn't: they were 0.44 eV off against 0.38, though 70% of those measured at 0.2 eV or more had the right sign. The works were compared with those of 62 pairs, mostly from liquid drops on ceramics or glass and then raised by 28% (the median by which the solid metals' calculated surface energies exceed their liquids' measured surface tensions), and were 0.76 J/m² too high on average, most of all on nitrides, SiC and diamond, and their differences were worse than predicting none (1.04 against 0.54 J/m²). The dipole is unchecked. Where two metals' barriers were calculated to differ by 0.65 eV or more, the measured difference was typically a third of that, so a ranking of metals is the calculation's, and may not hold in real contacts. The 25 electron barriers that were calculated at 0.6 eV or less, with 1.5 eV or more for holes, were 0.5 eV too low on average. About a fifth of the library was added after this comparison: most of its magnets, ordered alloys and semimetals, every crystal of over 24 atoms, and those with Pr, Nd or a noble gas. Eleven electron barriers with those metals, seven of them Cr's, were then 0.77 eV off, or 0.43 without Cr on BN, which was 2.2 eV too low. Three more were stopped unfinished.", "properties": {"electron barrier": {"bar": "missed, with an error in a change of substrate of 0.63 eV, against a bar of 0.40 and 1.31 for predicting no change", "least_change_taken_as_resolved": "0.65 eV"}, "hole barrier": {"bar": "missed, with an error in a change of substrate of 0.80 eV, against a bar of 0.40 and 1.71 for predicting no change", "least_change_taken_as_resolved": "0.8 eV"}}, "failed": {"a barrier's change between two metals on one substrate": "an error of 0.44 eV, against a bar of 0.40 and 0.38 for predicting no change", "work of separation": "an error in a change of 1.04 J/m², against a bar of 0.45 and 0.54 for predicting no change"}}, "known_limit": "Against measurements of liquid metals on crystals with a gap, this method's works of separation did worse than predicting no change. They are those of ideal, clean faces, and can be many times the measured ones, above all on diamond, SiC and nitrides.", "warnings": ["Nothing tests how far the two crystals would react in time, or whether this interface could be grown. Other faces, endings or oxygen contents can give very different values."], "caution": "Some of these results are doubtful; see the notes after them.", "substrate": {"formula": "MoO3", "space_group": "Pnma", "lattice_lengths_A": [13.616, 3.687, 3.901], "face": "(100)", "cells_in_the_ending": 1, "outer_planes_before_relaxing": "O, MoO at 1.8 Å, O at 2.2 Å", "on_the_relaxed_bare_face": "each element's outermost atom lies at a depth of 0.0 Å for O and 1.7 Å for Mo", "hse06_gap_eV": 3.2, "r2scan_rvv10_gap_without_spin_orbit_coupling_eV": 2.25, "spin_orbit_coupling_included": true, "bare_ionisation_energy_eV": 9.57, "bare_electron_affinity_eV": 6.37}, "film": {"formula": "CoSn2", "space_group": "I4/mcm", "lattice_lengths_A": [6.29, 6.29, 5.416], "face": "(110)", "cells_in_the_ending": 1, "outer_planes_before_relaxing": "Sn, Co₂ at 0.7 Å, Sn at 1.5 Å, Sn₂ at 3.0 Å", "on_the_relaxed_bare_face": "each element's outermost atom lies at a depth of 0.0 Å for Sn and 1.0 Å for Co", "note": "The lattice lengths are the unstrained crystal's, and the bare levels the strained film's.", "bare_work_function_eV": 4.48}, "fit": "3 cells of CoSn₂(110) on 5 of MoO₃(100), with [001] along [011], in 71.9 Å² and 174 atoms; the film is strained by +2.7% and −3.1% in the plane and +0.3% along its normal", "values": {"electron_barrier_eV": 0.26, "hole_barrier_eV": 2.94, "work_of_separation_J_per_m2": 0.66, "shortest_distance_across_A": 1.89, "interface_dipole_eV": -2.15}, "standard_errors": {"electron_barrier_eV": 0.2, "hole_barrier_eV": 0.2, "interface_dipole_eV": 0.2}, "definitions": {"electron_barrier_eV": "The substrate's conduction edge less the Fermi level.", "hole_barrier_eV": "The Fermi level less the substrate's valence edge.", "work_of_separation_J_per_m2": "The energy to part the interface into two relaxed slabs, with the film still strained.", "shortest_distance_across_A": "The shortest distance between an atom of the substrate and one of the film.", "interface_dipole_eV": "How far joining raises the film's levels against the substrate's, from where a common vacuum level puts them.", "standard_errors": "Rough allowances for tied endings, a field in a slab, charge in r²SCAN's bands or a semimetal's gap on the k-mesh. They aren't statistical, and leave out the method's own error."}, "search": ["the learned potential PET-MAD, with D3's dispersion, relaxed 32 placings of 3 pairs of endings, and has a work of separation of 0.76 J/m² for this one", "MoO₃ ends, before relaxing and in one cell of its face, in O, MoO at 1.8 Å, O at 2.2 Å", "CoSn₂ ends, before relaxing and in one cell of its face, in Sn, Co₂ at 0.7 Å, Sn at 1.5 Å, Sn₂ at 3.0 Å"], "other_endings": ["in the same DFT with CoSn₂ ending in Sn, Sn at 1.5 Å, Co₂ at 2.2 Å, Sn at 3.0 Å (the cut goes through a plane of Sn₂, and leaves it partly filled, with Sn), which ranks 0.04 J/m² behind: electron barrier 0.28 eV, hole barrier 2.92 eV, dipole −2.05 eV and work of separation 0.58 J/m², with a bare work function of 4.59 eV for CoSn₂ and Sn–O nearest across (its joined cell's furthest atom, of Sn, moved 1.59 Å; less sure, for charge in r²SCAN's own bands, a rearranged joined cell and a rearranged bare slab)", "in the same DFT with CoSn₂ ending in Sn₂, Sn at 1.5 Å, Co₂ at 2.2 Å, Sn at 3.0 Å, which ranks 0.26 J/m² behind: electron barrier 0.29 eV, hole barrier 2.92 eV, dipole −2.18 eV and work of separation 0.38 J/m², with a bare work function of 4.47 eV for CoSn₂ and Sn–O nearest across (its joined cell's furthest atom, of Co, moved 0.14 Å; less sure, for charge in r²SCAN's own bands)"], "bonding": "shortest distance across 1.89 Å (Co–O, the film's atom first); contacts within 1.17 times their covalent radii and 0.7 Å of both atoms' shortest: Co–O 4.2 per nm² at 1.89–1.93 Å, Sn–O 4.2 per nm² at 2.08–2.17 Å", "structure": {"cell_A": [[3.687, 3.901, 0.0], [-11.061, 7.803, 0.0], [0.0, 0.0, 48.0]], "symbols": "O Mo O O O O Mo O O Mo O O O O Mo O O Mo O O O O Mo O O Mo O O O O Mo O O Mo O O O O Mo O O Mo O O O O Mo O O Mo O O O O Mo O O Mo O O O O Mo O O Mo O O O O Mo O O Mo O O O O Mo O O Mo O O O O Mo O O Mo O O O O Mo O O Mo O O O O Mo O O Mo O O O O Mo O O Mo O O O O Mo O Sn Sn Sn Co Co Sn Sn Sn Sn Co Co Sn Sn Sn Sn Co Co Sn Sn Sn Sn Co Co Sn Sn Sn Sn Co Co Sn Sn Sn Sn Co Co Sn Sn Sn Sn Co Co Sn Sn Sn Sn Co Co Sn Sn Sn Sn Co Co Sn", "substrate_atoms": 120, "positions_from_the_learned_potential_A": [[-6.45, 7.92, 7.44], [-6.45, 8.09, 9.09], [-6.46, 9.82, 9.31], [-4.61, 7.79, 9.63], [-10.14, 7.8, 11.47], [-4.61, 9.68, 11.77], [-8.3, 7.51, 12.0], [-8.3, 7.67, 13.66], [-6.45, 9.62, 14.26], [-6.45, 9.45, 15.93], [-10.14, 7.72, 16.15], [-4.61, 9.75, 16.46], [-6.45, 9.75, 18.28], [-4.61, 7.89, 18.58], [-8.3, 6.15, 18.81], [-8.3, 5.99, 20.47], [-6.45, 7.94, 21.07], [-6.46, 8.1, 22.72], [-6.46, 9.84, 22.97], [-4.63, 7.88, 23.39], [-10.08, 7.7, 25.15], [-8.25, 5.94, 26.39], [-8.31, 7.8, 25.86], [-8.58, 8.26, 27.54], [-2.77, 4.01, 7.44], [-2.77, 4.18, 9.09], [-2.77, 5.92, 9.31], [-0.93, 3.89, 9.63], [-2.77, 7.8, 11.47], [-0.93, 5.78, 11.77], [-4.61, 3.61, 12.0], [-4.61, 3.77, 13.66], [-2.77, 5.72, 14.26], [-2.77, 5.55, 15.93], [-2.77, 7.72, 16.15], [-0.92, 5.85, 16.46], [-2.77, 5.85, 18.28], [-0.92, 3.98, 18.58], [-0.92, 6.15, 18.81], [-0.92, 5.99, 20.47], [-2.77, 4.04, 21.07], [-2.76, 4.17, 22.72], [-2.81, 5.91, 22.99], [-0.93, 3.88, 23.29], [-2.8, 7.9, 25.27], [-1.01, 5.75, 25.43], [-4.62, 3.58, 25.45], [-4.45, 3.88, 27.18], [-2.77, 7.92, 7.44], [-2.77, 8.09, 9.09], [-6.46, 5.92, 9.31], [-4.61, 3.89, 9.63], [-6.46, 7.8, 11.47], [-4.61, 5.78, 11.77], [-4.61, 7.51, 12.0], [-4.61, 7.67, 13.66], [-6.45, 5.72, 14.26], [-6.45, 5.55, 15.93], [-6.45, 7.72, 16.15], [-4.61, 5.85, 16.46], [-6.45, 5.85, 18.28], [-4.61, 3.98, 18.58], [-4.61, 6.15, 18.81], [-4.61, 5.99, 20.47], [-2.77, 7.94, 21.07], [-2.82, 8.12, 22.71], [-6.42, 5.95, 22.97], [-4.66, 3.89, 23.35], [-6.41, 7.86, 25.47], [-4.57, 5.81, 25.37], [-4.58, 7.48, 25.8], [-4.37, 7.33, 27.54], [-10.14, 7.92, 7.44], [-10.14, 8.09, 9.09], [0.92, 2.02, 9.31], [-8.3, 7.79, 9.63], [0.92, 3.9, 11.47], [-8.3, 9.68, 11.77], [2.76, 3.61, 12.0], [2.77, 3.77, 13.66], [0.92, 1.82, 14.26], [0.92, 1.65, 15.93], [0.92, 3.82, 16.15], [-8.3, 9.75, 16.46], [0.92, 1.95, 18.28], [-8.3, 7.89, 18.58], [-8.3, 10.05, 18.81], [-8.3, 9.89, 20.47], [-10.14, 7.94, 21.07], [-10.07, 8.07, 22.72], [0.99, 2.01, 22.98], [-8.24, 7.77, 23.37], [0.89, 3.92, 25.07], [-8.32, 9.71, 25.37], [2.8, 3.69, 25.42], [2.67, 3.88, 27.17], [0.92, 4.01, 7.44], [0.92, 4.18, 9.09], [-2.77, 2.02, 9.31], [2.76, 3.89, 9.63], [-2.77, 3.9, 11.47], [-0.93, 1.88, 11.77], [-0.92, 3.61, 12.0], [-0.92, 3.77, 13.66], [0.92, 5.72, 14.26], [0.92, 5.55, 15.93], [-2.77, 3.82, 16.15], [-0.92, 1.95, 16.46], [-2.77, 1.95, 18.28], [2.77, 3.98, 18.58], [-0.92, 2.25, 18.81], [-0.92, 2.08, 20.47], [0.92, 4.04, 21.07], [0.91, 4.18, 22.72], [-2.79, 2.02, 22.96], [2.79, 3.95, 23.32], [-2.76, 3.83, 25.06], [-0.86, 1.87, 25.39], [-0.91, 3.61, 25.58], [-0.92, 3.77, 27.33], [-8.47, 9.91, 40.56], [0.52, 4.38, 40.56], [-6.44, 7.79, 39.14], [-7.05, 10.39, 38.24], [-8.89, 8.44, 38.25], [1.55, 3.24, 37.61], [-5.44, 6.71, 36.1], [-7.44, 8.87, 36.1], [1.55, 3.24, 34.63], [-8.89, 8.44, 33.87], [-7.05, 10.39, 33.89], [-6.44, 7.79, 33.09], [-8.49, 9.95, 31.7], [0.51, 4.32, 31.72], [-6.45, 7.79, 30.05], [-6.95, 10.39, 29.67], [-8.87, 8.56, 29.38], [1.63, 3.31, 28.89], [-3.56, 8.61, 40.56], [-9.32, 6.98, 40.56], [-1.52, 6.49, 39.14], [-5.82, 5.19, 38.24], [-3.98, 7.14, 38.25], [-4.59, 9.74, 37.61], [-0.52, 5.41, 36.1], [-2.53, 7.57, 36.1], [-4.6, 9.74, 34.63], [-3.98, 7.14, 33.87], [-5.82, 5.19, 33.89], [-1.53, 6.48, 33.08], [-3.63, 8.61, 31.69], [-9.24, 6.96, 31.69], [-1.55, 6.48, 30.03], [-5.92, 5.2, 29.68], [-4.02, 7.03, 29.41], [-4.58, 9.71, 28.55], [-2.33, 3.41, 40.56], [-4.4, 5.68, 40.56], [-0.29, 1.29, 39.14], [-0.9, 3.89, 38.24], [-2.75, 1.94, 38.25], [-3.36, 4.54, 37.61], [-10.35, 8.01, 36.1], [-1.3, 2.37, 36.1], [-3.37, 4.54, 34.63], [0.94, 5.84, 33.87], [-0.91, 3.89, 33.89], [-0.28, 1.29, 33.08], [-2.33, 3.47, 31.71], [-4.39, 5.64, 31.71], [-0.25, 1.31, 30.05], [-0.91, 3.87, 29.24], [0.94, 5.84, 29.74], [-3.43, 4.5, 28.88]], "relaxed_positions_A": [[-6.45, 7.92, 7.44], [-6.45, 8.09, 9.09], [-6.46, 9.82, 9.31], [-4.61, 7.79, 9.63], [-10.14, 7.8, 11.47], [-4.61, 9.68, 11.77], [-8.3, 7.51, 12.0], [-8.3, 7.67, 13.66], [-6.45, 9.62, 14.26], [-6.45, 9.45, 15.93], [-10.14, 7.72, 16.15], [-4.61, 9.75, 16.46], [-6.45, 9.75, 18.28], [-4.61, 7.89, 18.58], [-8.3, 6.15, 18.81], [-8.3, 5.99, 20.47], [-6.45, 7.94, 21.07], [-6.46, 8.07, 22.73], [-6.46, 9.84, 22.95], [-4.65, 7.91, 23.41], [-10.09, 7.72, 25.1], [-8.24, 5.96, 26.29], [-8.33, 7.88, 25.8], [-8.59, 8.23, 27.51], [-2.77, 4.01, 7.44], [-2.77, 4.18, 9.09], [-2.77, 5.92, 9.31], [-0.93, 3.89, 9.63], [-2.77, 7.8, 11.47], [-0.93, 5.78, 11.77], [-4.61, 3.61, 12.0], [-4.61, 3.77, 13.66], [-2.77, 5.72, 14.26], [-2.77, 5.55, 15.93], [-2.77, 7.72, 16.15], [-0.92, 5.85, 16.46], [-2.77, 5.85, 18.28], [-0.92, 3.98, 18.58], [-0.92, 6.15, 18.81], [-0.92, 5.99, 20.47], [-2.77, 4.04, 21.07], [-2.76, 4.16, 22.73], [-2.81, 5.94, 22.96], [-0.92, 3.97, 23.31], [-2.79, 7.92, 25.09], [-1.03, 5.82, 25.49], [-4.63, 3.67, 25.43], [-4.51, 4.03, 27.15], [-2.77, 7.92, 7.44], [-2.77, 8.09, 9.09], [-6.46, 5.92, 9.31], [-4.61, 3.89, 9.63], [-6.46, 7.8, 11.47], [-4.61, 5.78, 11.77], [-4.61, 7.51, 12.0], [-4.61, 7.67, 13.66], [-6.45, 5.72, 14.26], [-6.45, 5.55, 15.93], [-6.45, 7.72, 16.15], [-4.61, 5.85, 16.46], [-6.45, 5.85, 18.28], [-4.61, 3.98, 18.58], [-4.61, 6.15, 18.81], [-4.61, 5.99, 20.47], [-2.77, 7.94, 21.07], [-2.82, 8.07, 22.73], [-6.45, 5.94, 22.96], [-4.64, 3.94, 23.33], [-6.42, 7.89, 25.46], [-4.56, 5.88, 25.32], [-4.59, 7.57, 25.72], [-4.35, 7.4, 27.47], [-10.14, 7.92, 7.44], [-10.14, 8.09, 9.09], [0.92, 2.02, 9.31], [-8.3, 7.79, 9.63], [0.92, 3.9, 11.47], [-8.3, 9.68, 11.77], [2.76, 3.61, 12.0], [2.77, 3.77, 13.66], [0.92, 1.82, 14.26], [0.92, 1.65, 15.93], [0.92, 3.82, 16.15], [-8.3, 9.75, 16.46], [0.92, 1.95, 18.28], [-8.3, 7.89, 18.58], [-8.3, 10.05, 18.81], [-8.3, 9.89, 20.47], [-10.14, 7.94, 21.07], [-10.08, 8.05, 22.73], [0.99, 2.03, 22.96], [-8.24, 7.83, 23.42], [0.9, 3.95, 25.06], [-8.34, 9.78, 25.44], [2.78, 3.83, 25.46], [2.69, 4.0, 27.22], [0.92, 4.01, 7.44], [0.92, 4.18, 9.09], [-2.77, 2.02, 9.31], [2.76, 3.89, 9.63], [-2.77, 3.9, 11.47], [-0.93, 1.88, 11.77], [-0.92, 3.61, 12.0], [-0.92, 3.77, 13.66], [0.92, 5.72, 14.26], [0.92, 5.55, 15.93], [-2.77, 3.82, 16.15], [-0.92, 1.95, 16.46], [-2.77, 1.95, 18.28], [2.77, 3.98, 18.58], [-0.92, 2.25, 18.81], [-0.92, 2.08, 20.47], [0.92, 4.04, 21.07], [0.93, 4.16, 22.72], [-2.77, 2.04, 22.93], [2.8, 4.0, 23.32], [-2.78, 3.82, 25.03], [-0.85, 1.92, 25.4], [-0.91, 3.71, 25.57], [-0.92, 3.81, 27.33], [-8.48, 9.91, 40.54], [0.51, 4.38, 40.54], [-6.45, 7.79, 39.12], [-7.06, 10.4, 38.22], [-8.9, 8.45, 38.23], [1.54, 3.24, 37.59], [-5.45, 6.71, 36.07], [-7.45, 8.88, 36.07], [1.54, 3.24, 34.6], [-8.9, 8.44, 33.85], [-7.06, 10.4, 33.87], [-6.45, 7.79, 33.05], [-8.48, 9.94, 31.67], [0.49, 4.33, 31.68], [-6.44, 7.79, 29.98], [-6.95, 10.36, 29.64], [-8.87, 8.54, 29.36], [1.63, 3.3, 28.87], [-3.56, 8.61, 40.54], [-9.32, 6.98, 40.54], [-1.53, 6.49, 39.12], [-5.83, 5.19, 38.22], [-3.99, 7.15, 38.23], [-4.6, 9.74, 37.59], [-0.53, 5.41, 36.07], [-2.53, 7.58, 36.07], [-4.6, 9.74, 34.6], [-3.99, 7.14, 33.85], [-5.83, 5.19, 33.87], [-1.54, 6.49, 33.04], [-3.63, 8.6, 31.64], [-9.26, 6.99, 31.64], [-1.56, 6.49, 29.98], [-5.94, 5.21, 29.63], [-4.03, 7.04, 29.33], [-4.59, 9.73, 28.46], [-2.34, 3.41, 40.54], [-4.41, 5.68, 40.54], [-0.3, 1.29, 39.12], [-0.91, 3.89, 38.22], [-2.76, 1.95, 38.23], [-3.37, 4.54, 37.59], [-10.36, 8.02, 36.07], [-1.31, 2.37, 36.07], [-3.37, 4.54, 34.6], [0.93, 5.84, 33.85], [-0.91, 3.89, 33.87], [-0.29, 1.3, 33.04], [-2.33, 3.46, 31.69], [-4.4, 5.65, 31.67], [-0.27, 1.3, 30.01], [-0.91, 3.87, 29.22], [0.93, 5.85, 29.69], [-3.44, 4.5, 28.87]], "largest_force_eV_per_A": 0.075}, "notes_on_the_results": {"warnings": ["The Fermi level has reached r²SCAN's own conduction band, whose carriers hold it back, so the barriers are less sure. The edges are read just behind the relaxed atoms."]}, "run_times": ["structure search with the learned potential PET-MAD and D3 (174 atoms): 473 s on 16 vCPUs (AMD EPYC).", "r²SCAN+rVV10 potentials and edges of a bulk crystal in our DFT code (16 atoms): 6 s on 16 vCPUs (AMD EPYC).", "HSE06 band edges of a bulk crystal in our DFT code (16 atoms): 13 s on 16 vCPUs (Intel Xeon).", "r²SCAN+rVV10 relaxation of a slab in our DFT code, 7 runs (54 to 174 atoms): 44 to 1,821 s each on 16 vCPUs (AMD EPYC).", "r²SCAN+rVV10 single point of a slab in our DFT code, 3 runs (174 atoms): 305 to 374 s each on 60 vCPUs (AMD EPYC).", "r²SCAN+rVV10 single point of a slab in our DFT code, 4 runs (54 to 120 atoms): 94 to 131 s each on 16 vCPUs (AMD EPYC, Intel Xeon)."]}